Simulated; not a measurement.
{"series": "Ordered monolayers: R = dodecyl; bare anatase TiO₂(101); 5.17 molecules per nm²", "what_changes": "the head", "about": "These values are gathered from the members' own records, and the series may have further members that aren't given here. A pair of members is compared in the methods that have both. The methods disagree on it if two put it in opposite orders, each by more than any stated margin, and it's otherwise too close to tell if one is within that margin. Signs are counted likewise. A percentage is null where the mean size is within the margin. Agreement between methods doesn't show that they're right.", "quantities": [{"quantity": "the energy of the equation, per molecule, in eV", "methods_and_checks": ["Plane-wave PAW DFT in VASP 6.6.1, at 0 K with no vibrations. rev-vdW-DF2 relaxed the structures, and r²SCAN+rVV10, optB88-vdW and BEEF-vdW are single points on those. These calculations missed our marks against measured monolayers, as their changes of work function are off by 69 to 87%, mostly too negative, and their energies are unchecked. A second, harder search of 55 random layers found a packing over 0.1 eV lower for 3 of them, by up to 0.3 eV (16%). It moved their changes of work function, which depend strongly on the packing, by about 0.14 eV (12%) on average, and by up to 1.6 eV."], "members": [{"member": "R–COOH → RCOO* + H*", "rev-vdW-DF2": -2.13, "r²SCAN+rVV10": -2.24, "optB88-vdW": -2.65, "BEEF-vdW": -1.64}, {"member": "R–NH₂ → RNH₂*", "rev-vdW-DF2": -2.01, "r²SCAN+rVV10": -2.12, "optB88-vdW": -2.51, "BEEF-vdW": -1.51}, {"member": "R–OH → RO* + H*", "note": "Protons moved as it relaxed. In each cell the molecules have given 1 to the face, where by the equation they give 2. The values are of the relaxed structure.", "rev-vdW-DF2": -1.9, "r²SCAN+rVV10": -2.02, "optB88-vdW": -2.4, "BEEF-vdW": -1.38}, {"member": "R–PO(OH)₂ → RPO₃H* + H*", "note": "Protons moved as it relaxed. In each cell the molecules have given 1 to the face, where by the equation they give 2. The values are of the relaxed structure.", "rev-vdW-DF2": -2.81, "r²SCAN+rVV10": -3.03, "optB88-vdW": -3.38, "BEEF-vdW": -1.99}, {"member": "R–SH → RS* + H*", "note": "Protons moved as it relaxed. In each cell the molecules have given 1 to the face, where by the equation they give 2. The values are of the relaxed structure.", "rev-vdW-DF2": -1.66, "r²SCAN+rVV10": -1.8, "optB88-vdW": -2.16, "BEEF-vdW": -0.95}, {"member": "R–SO₃H → RSO₃* + H*", "rev-vdW-DF2": -2.37, "r²SCAN+rVV10": -2.58, "optB88-vdW": -2.94, "BEEF-vdW": -1.67}], "agreement": {"margin": 0.1, "all methods": {"on_each_member's_sign": {"agree": 6, "disagree": 0}, "on_each_pair's_order": {"agree": 13, "disagree": 0, "too_close_to_tell": 2}}, "r²SCAN+rVV10 against rev-vdW-DF2": {"on_each_member's_sign": {"agree": 6, "disagree": 0}, "on_each_pair's_order": {"agree": 14, "disagree": 0, "too_close_to_tell": 1}, "mean_difference": -0.152, "mean_absolute_difference_as_percent_of_the_mean_size": 7.1, "mean_absolute_difference_in_changes_between_members_as_percent_of_their_mean_size": 12.0}, "optB88-vdW against rev-vdW-DF2": {"on_each_member's_sign": {"agree": 6, "disagree": 0}, "on_each_pair's_order": {"agree": 15, "disagree": 0}, "mean_difference": -0.527, "mean_absolute_difference_as_percent_of_the_mean_size": 24.5, "mean_absolute_difference_in_changes_between_members_as_percent_of_their_mean_size": 8.0}, "BEEF-vdW against rev-vdW-DF2": {"on_each_member's_sign": {"agree": 6, "disagree": 0}, "on_each_pair's_order": {"agree": 14, "disagree": 0, "too_close_to_tell": 1}, "mean_difference": 0.623, "mean_absolute_difference_as_percent_of_the_mean_size": 29.0, "mean_absolute_difference_in_changes_between_members_as_percent_of_their_mean_size": 33.8}}}, {"quantity": "the change of work function, in eV", "methods_and_checks": ["Plane-wave PAW DFT in VASP 6.6.1, at 0 K with no vibrations. rev-vdW-DF2 relaxed the structures, and r²SCAN+rVV10, optB88-vdW and BEEF-vdW are single points on those. These calculations missed our marks against measured monolayers, as their changes of work function are off by 69 to 87%, mostly too negative, and their energies are unchecked. A second, harder search of 55 random layers found a packing over 0.1 eV lower for 3 of them, by up to 0.3 eV (16%). It moved their changes of work function, which depend strongly on the packing, by about 0.14 eV (12%) on average, and by up to 1.6 eV."], "members": [{"member": "R–COOH → RCOO* + H*", "rev-vdW-DF2": -1.05, "r²SCAN+rVV10": -1.0, "optB88-vdW": -1.04, "BEEF-vdW": -0.94}, {"member": "R–NH₂ → RNH₂*", "rev-vdW-DF2": -2.89, "r²SCAN+rVV10": -2.92, "optB88-vdW": -2.9, "BEEF-vdW": -2.87}, {"member": "R–OH → RO* + H*", "note": "Protons moved as it relaxed. In each cell the molecules have given 1 to the face, where by the equation they give 2. The values are of the relaxed structure.", "rev-vdW-DF2": -1.82, "r²SCAN+rVV10": -1.79, "optB88-vdW": -1.82, "BEEF-vdW": -1.76}, {"member": "R–PO(OH)₂ → RPO₃H* + H*", "note": "Protons moved as it relaxed. In each cell the molecules have given 1 to the face, where by the equation they give 2. The values are of the relaxed structure.", "rev-vdW-DF2": -1.43, "r²SCAN+rVV10": -1.4, "optB88-vdW": -1.43, "BEEF-vdW": -1.38}, {"member": "R–SH → RS* + H*", "note": "Protons moved as it relaxed. In each cell the molecules have given 1 to the face, where by the equation they give 2. The values are of the relaxed structure.", "rev-vdW-DF2": -1.29, "r²SCAN+rVV10": -1.26, "optB88-vdW": -1.3, "BEEF-vdW": -1.25}, {"member": "R–SO₃H → RSO₃* + H*", "rev-vdW-DF2": -0.89, "r²SCAN+rVV10": -0.79, "optB88-vdW": -0.88, "BEEF-vdW": -0.79}], "agreement": {"margin": 0.3, "all methods": {"on_each_member's_sign": {"agree": 6, "disagree": 0}, "on_each_pair's_order": {"agree": 12, "disagree": 0, "too_close_to_tell": 3}}, "r²SCAN+rVV10 against rev-vdW-DF2": {"on_each_member's_sign": {"agree": 6, "disagree": 0}, "on_each_pair's_order": {"agree": 12, "disagree": 0, "too_close_to_tell": 3}, "mean_difference": 0.035, "mean_absolute_difference_as_percent_of_the_mean_size": 2.9, "mean_absolute_difference_in_changes_between_members_as_percent_of_their_mean_size": 5.7}, "optB88-vdW against rev-vdW-DF2": {"on_each_member's_sign": {"agree": 6, "disagree": 0}, "on_each_pair's_order": {"agree": 12, "disagree": 0, "too_close_to_tell": 3}, "mean_difference": 0.0, "mean_absolute_difference_as_percent_of_the_mean_size": 0.4, "mean_absolute_difference_in_changes_between_members_as_percent_of_their_mean_size": 1.3}, "BEEF-vdW against rev-vdW-DF2": {"on_each_member's_sign": {"agree": 6, "disagree": 0}, "on_each_pair's_order": {"agree": 12, "disagree": 0, "too_close_to_tell": 3}, "mean_difference": 0.0633, "mean_absolute_difference_as_percent_of_the_mean_size": 4.1, "mean_absolute_difference_in_changes_between_members_as_percent_of_their_mean_size": 5.1}}}]}